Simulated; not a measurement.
{"material": "amorphous Si₆₈Sc₂₆Ta₆ oxynitride with 27% N", "family": "silicate, aluminate and oxynitride glasses", "design": {"Al": 0, "Mg": 0, "Sr": 0, "La": 0, "Y": 0, "Sc": 26, "Ta": 6, "Ti": 0, "nitrogen": 27}, "nominal_atomic_percent": {"Si": 25.43, "Sc": 9.72, "Ta": 2.24, "O": 45.7, "N": 16.9}, "method": "One small cell of this glass, which a learned potential quenched from the melt. r²SCAN in the DFT code relaxed the atoms without spin, in a cell whose volume the potential had set, and HSE06 was run on the result. A gap lies between a cell's highest filled and lowest empty levels at Γ, so tail and defect states count. The formation energy is from the elements' crystals and O₂ and N₂ molecules, with no correction. The quench is many orders of magnitude faster than any real melt's, and the glass has no hydrogen or pores, so a deposited film may be denser or lighter. This composition may crystallise, unmix or lose nitrogen when it is really melted.", "check_against_measurements": "None of these values has been checked against measurements.", "atoms_in_the_cell": {"N": 13, "O": 35, "Sc": 8, "Si": 20, "Ta": 1}, "shows_crystalline_order": false, "formation_energy_ev_per_atom": -2.564, "r2scan_gap_ev": 3.712, "hse06_gap_ev": 4.883, "relaxation": {"converged": true, "steps": 6, "energy_change_ev": -0.14, "largest_force_left_ev_per_angstrom": 0.057}, "structure_from_the_learned_potential": {"cubic_cell_side_angstrom": 9.98, "positions_angstrom": {"N": [[6.138, 4.812, 0.177], [1.317, 9.941, 3.662], [7.954, 2.935, 5.941], [4.124, 0.545, 7.362], [1.134, 7.637, 1.835], [2.141, 4.467, 3.245], [2.388, 1.099, 9.182], [8.543, 9.77, 3.098], [1.281, 5.743, 8.757], [4.105, 9.052, 5.169], [0.005, 2.5, 3.021], [0.544, 3.113, 0.234], [9.32, 6.963, 4.101]], "O": [[6.7, 2.237, 3.56], [2.286, 7.062, 4.428], [4.896, 0.95, 0.069], [2.952, 7.345, 6.985], [6.913, 5.197, 4.121], [9.165, 1.018, 7.751], [6.261, 0.665, 5.454], [5.561, 6.254, 2.356], [7.608, 2.881, 8.667], [5.858, 9.108, 1.623], [2.642, 2.275, 1.686], [7.54, 6.286, 6.766], [0.247, 4.582, 4.8], [0.493, 8.741, 8.906], [8.167, 7.431, 1.631], [2.715, 4.848, 6.503], [4.719, 6.394, 4.962], [8.761, 8.598, 6.887], [4.094, 5.696, 8.557], [9.913, 3.557, 7.583], [4.519, 3.586, 3.007], [4.185, 8.381, 9.642], [1.279, 9.712, 6.73], [6.126, 8.567, 7.053], [2.122, 2.502, 4.97], [4.391, 3.094, 8.727], [8.034, 3.414, 1.264], [8.863, 5.066, 9.445], [5.2, 3.07, 5.651], [9.897, 5.118, 1.942], [3.521, 4.578, 0.791], [0.747, 0.506, 1.326], [6.819, 7.962, 3.933], [7.637, 7.605, 9.076], [3.283, 9.518, 1.841]], "Sc": [[2.454, 0.485, 5.304], [3.684, 4.078, 5.031], [9.776, 7.111, 0.096], [6.352, 7.228, 0.656], [2.633, 9.116, 8.334], [6.341, 4.094, 2.45], [8.429, 5.109, 5.492], [6.539, 0.153, 3.335]], "Si": [[6.556, 2.337, 5.224], [3.173, 3.751, 2.116], [1.614, 1.769, 0.505], [1.745, 9.173, 2.21], [1.067, 3.39, 4.089], [9.654, 3.545, 1.669], [2.665, 5.834, 7.758], [3.999, 1.519, 8.768], [8.631, 2.524, 7.415], [9.872, 9.537, 7.584], [4.577, 4.508, 9.52], [7.572, 4.065, 9.742], [3.503, 7.495, 5.385], [5.187, 9.695, 6.344], [9.961, 0.739, 2.963], [7.483, 7.732, 7.447], [0.362, 4.351, 8.945], [4.518, 9.507, 0.773], [5.976, 6.534, 3.887], [8.413, 8.024, 3.171]], "Ta": [[0.915, 6.293, 3.292]]}}, "structure_relaxed_by_dft": {"cubic_cell_side_angstrom": 9.98, "positions_angstrom": {"N": [[6.14, 4.806, 0.169], [1.286, 9.948, 3.679], [7.954, 2.912, 5.946], [4.152, 0.539, 7.406], [1.093, 7.674, 1.811], [2.154, 4.471, 3.233], [2.404, 1.074, 9.21], [8.543, 9.763, 3.086], [1.307, 5.741, 8.742], [4.091, 9.071, 5.184], [9.975, 2.506, 3.006], [0.547, 3.127, 0.232], [9.321, 6.945, 4.113]], "O": [[6.705, 2.186, 3.566], [2.287, 7.099, 4.405], [4.903, 0.989, 0.126], [2.969, 7.333, 6.974], [6.907, 5.186, 4.112], [9.171, 1.015, 7.758], [6.275, 0.642, 5.48], [5.569, 6.251, 2.351], [7.625, 2.887, 8.664], [5.824, 9.109, 1.654], [2.645, 2.286, 1.656], [7.56, 6.267, 6.76], [0.258, 4.581, 4.802], [0.467, 8.746, 8.927], [8.151, 7.436, 1.629], [2.729, 4.818, 6.493], [4.725, 6.408, 4.944], [8.746, 8.595, 6.902], [4.119, 5.699, 8.531], [9.927, 3.561, 7.572], [4.53, 3.568, 2.969], [4.191, 8.417, 9.656], [1.267, 9.688, 6.75], [6.112, 8.528, 7.069], [2.1, 2.484, 4.963], [4.387, 3.096, 8.724], [8.022, 3.438, 1.272], [8.878, 5.072, 9.44], [5.204, 3.049, 5.634], [9.883, 5.135, 1.96], [3.514, 4.589, 0.763], [0.74, 0.503, 1.332], [6.849, 7.944, 3.929], [7.629, 7.58, 9.078], [3.26, 9.538, 1.847]], "Sc": [[2.407, 0.484, 5.321], [3.685, 4.043, 5.02], [9.765, 7.142, 0.098], [6.35, 7.255, 0.673], [2.632, 9.114, 8.355], [6.326, 4.106, 2.443], [8.445, 5.106, 5.477], [6.546, 0.141, 3.351]], "Si": [[6.565, 2.306, 5.233], [3.175, 3.757, 2.092], [1.601, 1.77, 0.5], [1.731, 9.2, 2.213], [1.08, 3.406, 4.076], [9.649, 3.564, 1.658], [2.687, 5.823, 7.73], [4.01, 1.517, 8.797], [8.65, 2.521, 7.414], [9.855, 9.532, 7.59], [4.577, 4.509, 9.509], [7.581, 4.075, 9.735], [3.511, 7.501, 5.371], [5.189, 9.679, 6.372], [9.942, 0.758, 2.956], [7.481, 7.712, 7.446], [0.369, 4.363, 8.927], [4.506, 9.536, 0.79], [5.984, 6.534, 3.884], [8.425, 8.014, 3.178]], "Ta": [[0.921, 6.314, 3.269]]}}, "run_times": ["a learned potential's quench at 7 K/ps in LAMMPS, 4 melts to a run, 4 runs (401 atoms): 5,306 to 5,923 s each on 4 vCPUs (AMD EPYC).", "a learned potential's quench of 6 small cells in LAMMPS (83 atoms): 332 s on 4 vCPUs (AMD EPYC).", "r²SCAN relaxation, 6 runs (77 to 83 atoms): 21 to 69 s each on 16 vCPUs (AMD EPYC, Intel Xeon).", "r²SCAN single point, 6 runs (77 to 83 atoms): 9 to 10 s each on 16 vCPUs (AMD EPYC, Intel Xeon).", "HSE06 single point, 6 runs (77 to 83 atoms): 12 to 27 s each on 16 vCPUs (AMD EPYC, Intel Xeon)."]}